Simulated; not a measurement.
{"series": "The 180° wall on (010), with the tetragonal pattern reversed and the polar layers in register, which is locally Pbca, moving so that the threefold oxygens pass through the cations' plane, into the next tetrahedron along c, in HfO₂, a bulk crystal strained across its polar axis, by +1% in both directions, with c relaxed, as in a film, with a defect at (0, 0, 0) of the non-polar parent's cell, in a supercell of 168 sites", "what_changes": "the defect", "about": "These values are gathered from the members' own records, and the series may have further members that aren't given here. A pair of members is compared in the methods that have both. The methods disagree on it if two put it in opposite orders, each by more than any stated margin, and it's otherwise too close to tell if one is within that margin. Signs are counted likewise. A percentage is null where the mean size is within the margin. Agreement between methods doesn't show that they're right.", "quantities": [{"quantity": "the defect's binding energy to the wall, in eV", "methods_and_checks": ["Plane-wave PAW DFT at 0 K in the DFT code. The structures are r²SCAN+rVV10's, and the other methods are single points on those, scaled to their own lattices. No measured binding energy was found. In cells of 1.5 to 2.25 times the area, those of 54 cases in wurtzites changed on average by 7% of their mean size (one more took another form), three in PbTiO₃ by 27% and nine in HfO₂ by 23%."], "members": [{"member": "Al in place of Hf, with a charge of −1", "r²SCAN+rVV10": 0.001, "r²SCAN": 0.001, "PBEsol": 0.001, "LDA": 0.001, "HSE06": 0.001}, {"member": "La in place of Hf, with a charge of −1", "r²SCAN+rVV10": 0.09, "r²SCAN": 0.094, "PBEsol": 0.08, "LDA": 0.076, "HSE06": 0.09}, {"member": "Si in place of Hf, neutral", "r²SCAN+rVV10": -0.004, "r²SCAN": -0.005, "PBEsol": -0.003, "LDA": -0.002, "HSE06": -0.005}, {"member": "Y in place of Hf, with a charge of −1", "r²SCAN+rVV10": 0.05, "r²SCAN": 0.053, "PBEsol": 0.046, "LDA": 0.041, "HSE06": 0.052}, {"member": "Zr in place of Hf, neutral", "r²SCAN+rVV10": 0.002, "r²SCAN": 0.002, "PBEsol": 0.001, "LDA": 0.002, "HSE06": 0.0}], "agreement": {"margin": 0.02, "all methods": {"on_each_member's_sign": {"agree": 2, "disagree": 0, "too_close_to_tell": 3}, "on_each_pair's_order": {"agree": 7, "disagree": 0, "too_close_to_tell": 3}}, "r²SCAN against r²SCAN+rVV10": {"on_each_member's_sign": {"agree": 2, "disagree": 0, "too_close_to_tell": 3}, "on_each_pair's_order": {"agree": 7, "disagree": 0, "too_close_to_tell": 3}, "mean_difference": 0.0012, "mean_absolute_difference_as_percent_of_the_mean_size": 5.4, "mean_absolute_difference_in_changes_between_members_as_percent_of_their_mean_size": 5.5}, "PBEsol against r²SCAN+rVV10": {"on_each_member's_sign": {"agree": 2, "disagree": 0, "too_close_to_tell": 3}, "on_each_pair's_order": {"agree": 7, "disagree": 0, "too_close_to_tell": 3}, "mean_difference": -0.0028, "mean_absolute_difference_as_percent_of_the_mean_size": 10.9, "mean_absolute_difference_in_changes_between_members_as_percent_of_their_mean_size": 11.0}, "LDA against r²SCAN+rVV10": {"on_each_member's_sign": {"agree": 2, "disagree": 0, "too_close_to_tell": 3}, "on_each_pair's_order": {"agree": 7, "disagree": 0, "too_close_to_tell": 3}, "mean_difference": -0.0042, "mean_absolute_difference_as_percent_of_the_mean_size": 17.0, "mean_absolute_difference_in_changes_between_members_as_percent_of_their_mean_size": 17.3}, "HSE06 against r²SCAN+rVV10": {"on_each_member's_sign": {"agree": 2, "disagree": 0, "too_close_to_tell": 3}, "on_each_pair's_order": {"agree": 7, "disagree": 0, "too_close_to_tell": 3}, "mean_difference": -0.0002, "mean_absolute_difference_as_percent_of_the_mean_size": 3.4, "mean_absolute_difference_in_changes_between_members_as_percent_of_their_mean_size": 3.8}}}, {"quantity": "the barrier of the step through the defect, as the mean of its two directions, less the clean wall's, in eV", "methods_and_checks": ["Plane-wave PAW DFT at 0 K in the DFT code. The structures are r²SCAN+rVV10's, and the other methods are single points on those, scaled to their own lattices. These barriers are for a periodic cell, and none has been checked against a measurement. In AlN eight defects' effects on one changed by 100% of their mean size, on average, in a cell of twice the area."], "members": [{"member": "Al in place of Hf, with a charge of −1", "r²SCAN+rVV10": -0.06, "r²SCAN": -0.094, "PBEsol": -0.061, "LDA": -0.072, "HSE06": -0.144}, {"member": "La in place of Hf, with a charge of −1", "r²SCAN+rVV10": 0.015, "r²SCAN": 0.035, "PBEsol": 0.016, "LDA": -0.017, "HSE06": 0.032}, {"member": "Si in place of Hf, neutral", "note": "Band 2 has more humps than its images resolve, so a lower form or path may have been missed.", "r²SCAN+rVV10": 0.084, "r²SCAN": 0.06, "PBEsol": 0.116, "LDA": 0.13, "HSE06": 0.039}, {"member": "Y in place of Hf, with a charge of −1", "r²SCAN+rVV10": 0.092, "r²SCAN": 0.108, "PBEsol": 0.089, "LDA": 0.071, "HSE06": 0.11}, {"member": "Zr in place of Hf, neutral", "r²SCAN+rVV10": 0.003, "r²SCAN": 0.004, "PBEsol": 0.002, "LDA": 0.003, "HSE06": 0.001}], "agreement": {"margin": 0.02, "all methods": {"on_each_member's_sign": {"agree": 3, "disagree": 0, "too_close_to_tell": 2}, "on_each_pair's_order": {"agree": 7, "disagree": 1, "too_close_to_tell": 2}}, "r²SCAN against r²SCAN+rVV10": {"on_each_member's_sign": {"agree": 3, "disagree": 0, "too_close_to_tell": 2}, "on_each_pair's_order": {"agree": 8, "disagree": 0, "too_close_to_tell": 2}, "mean_difference": -0.0042, "mean_absolute_difference_as_percent_of_the_mean_size": 37.4, "mean_absolute_difference_in_changes_between_members_as_percent_of_their_mean_size": 38.4}, "PBEsol against r²SCAN+rVV10": {"on_each_member's_sign": {"agree": 3, "disagree": 0, "too_close_to_tell": 2}, "on_each_pair's_order": {"agree": 8, "disagree": 0, "too_close_to_tell": 2}, "mean_difference": 0.0056, "mean_absolute_difference_as_percent_of_the_mean_size": 15.0, "mean_absolute_difference_in_changes_between_members_as_percent_of_their_mean_size": 18.7}, "LDA against r²SCAN+rVV10": {"on_each_member's_sign": {"agree": 3, "disagree": 0, "too_close_to_tell": 2}, "on_each_pair's_order": {"agree": 8, "disagree": 0, "too_close_to_tell": 2}, "mean_difference": -0.0038, "mean_absolute_difference_as_percent_of_the_mean_size": 43.7, "mean_absolute_difference_in_changes_between_members_as_percent_of_their_mean_size": 46.0}, "HSE06 against r²SCAN+rVV10": {"on_each_member's_sign": {"agree": 3, "disagree": 0, "too_close_to_tell": 2}, "on_each_pair's_order": {"agree": 7, "disagree": 0, "too_close_to_tell": 3}, "mean_difference": -0.0192, "mean_absolute_difference_as_percent_of_the_mean_size": 65.4, "mean_absolute_difference_in_changes_between_members_as_percent_of_their_mean_size": 69.1}}}, {"quantity": "the highest climb to pass the defect, in the harder direction, less the clean wall's barrier, in eV", "methods_and_checks": ["Plane-wave PAW DFT at 0 K in the DFT code. The structures are r²SCAN+rVV10's, and the other methods are single points on those, scaled to their own lattices. These barriers are for a periodic cell, and none has been checked against a measurement. In AlN eight defects' effects on one changed by 100% of their mean size, on average, in a cell of twice the area."], "members": [{"member": "Al in place of Hf, with a charge of −1", "r²SCAN+rVV10": 0.296, "r²SCAN": 0.342, "PBEsol": 0.273, "LDA": 0.228, "HSE06": 0.358}, {"member": "La in place of Hf, with a charge of −1", "r²SCAN+rVV10": 0.195, "r²SCAN": 0.186, "PBEsol": 0.181, "LDA": 0.192, "HSE06": 0.175}, {"member": "Si in place of Hf, neutral", "note": "Band 2 has more humps than its images resolve, so a lower form or path may have been missed.", "r²SCAN+rVV10": 0.612, "r²SCAN": 0.658, "PBEsol": 0.488, "LDA": 0.432, "HSE06": 0.666}, {"member": "Y in place of Hf, with a charge of −1", "r²SCAN+rVV10": 0.107, "r²SCAN": 0.117, "PBEsol": 0.102, "LDA": 0.105, "HSE06": 0.114}, {"member": "Zr in place of Hf, neutral", "r²SCAN+rVV10": 0.008, "r²SCAN": 0.007, "PBEsol": 0.007, "LDA": 0.008, "HSE06": 0.005}], "agreement": {"margin": 0.02, "all methods": {"on_each_member's_sign": {"agree": 4, "disagree": 0, "too_close_to_tell": 1}, "on_each_pair's_order": {"agree": 10, "disagree": 0}}, "r²SCAN against r²SCAN+rVV10": {"on_each_member's_sign": {"agree": 4, "disagree": 0, "too_close_to_tell": 1}, "on_each_pair's_order": {"agree": 10, "disagree": 0}, "mean_difference": 0.0184, "mean_absolute_difference_as_percent_of_the_mean_size": 9.2, "mean_absolute_difference_in_changes_between_members_as_percent_of_their_mean_size": 11.2}, "PBEsol against r²SCAN+rVV10": {"on_each_member's_sign": {"agree": 4, "disagree": 0, "too_close_to_tell": 1}, "on_each_pair's_order": {"agree": 10, "disagree": 0}, "mean_difference": -0.0334, "mean_absolute_difference_as_percent_of_the_mean_size": 13.7, "mean_absolute_difference_in_changes_between_members_as_percent_of_their_mean_size": 18.9}, "LDA against r²SCAN+rVV10": {"on_each_member's_sign": {"agree": 4, "disagree": 0, "too_close_to_tell": 1}, "on_each_pair's_order": {"agree": 10, "disagree": 0}, "mean_difference": -0.0506, "mean_absolute_difference_as_percent_of_the_mean_size": 20.8, "mean_absolute_difference_in_changes_between_members_as_percent_of_their_mean_size": 30.5}, "HSE06 against r²SCAN+rVV10": {"on_each_member's_sign": {"agree": 4, "disagree": 0, "too_close_to_tell": 1}, "on_each_pair's_order": {"agree": 10, "disagree": 0}, "mean_difference": 0.02, "mean_absolute_difference_as_percent_of_the_mean_size": 12.0, "mean_absolute_difference_in_changes_between_members_as_percent_of_their_mean_size": 15.8}}}]}